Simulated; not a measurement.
{"material": "P4/nmm Ba₂OTe(001) on Fm-3m Ar(100)", "family": "junctions of semiconductors and insulators", "design": {"substrate": "Ar", "film": "Ba2OTe", "fit": 1}, "method": "One abrupt interface between two stoichiometric slabs in vacuum, at 0 K, with the film strained to the substrate. Indices are on the axes of each space group's standard setting. Each crystal was relaxed beforehand in r²SCAN+rVV10 in VASP. The learned potential PET-MAD ranked its faces and endings, and with D3 chose the arrangement, and but for magnetic metals and some other magnets set the film's thinning and inner displacements and each slab's far face, which DFT holds as they are. r²SCAN+rVV10 in our DFT code (PAW, 480 eV, dipole correction) relaxed up to 6 Å on each side of the interface, and the same atoms of each slab alone, for up to three pairs of endings. The values are those of the pair with the highest work of separation less the cost of its two cuts, which is the potential's less what the bare slabs gain in DFT. Band edges are those of the unstrained bulk crystals in HSE06, plus any spin–orbit shift from r²SCAN in VASP, lined up by the atoms' potentials in each slab's middle, and followed to the interface along any field there.", "check_against_measurements": {"summary": "The valence offsets were compared with published measurements on 103 pairs, whatever face was measured, and the conduction offsets on 40, many of them derived from measured gaps. They were 0.91 and 0.93 eV off (root mean square). Half of the valence offsets were within 0.38 eV, but 19 missed by over 1 eV, and the worst by 3.9 eV. Sorted afterwards, those with a face that is said to be made neutral by a partly filled plane, or with a warning of a field, did no better than predicting no change, and those with a gap of over 6 eV were about 1.2 eV off. The work and the dipole are unchecked. About a fifth of the library was added after this comparison: most of its magnets, ordered alloys and semimetals, every crystal of over 24 atoms, and those with Pr, Nd or a noble gas.", "properties": {"valence offset": {"bar": "missed, with a mean error in a change of 0.92 eV, against a bar of 0.35 and 1.76 for predicting no change", "least_change_taken_as_resolved": "0.95 eV"}, "conduction offset": {"bar": "missed, with a mean error in a change of 0.70 eV, against a bar of 0.35 and 1.42 for predicting no change", "least_change_taken_as_resolved": "0.95 eV"}}}, "known_limit": "Our DFT code often warns that a k-mesh, which is shifted off Γ, lacks the crystal's symmetry. For 107 bulk crystals with that warning, the HSE06 gaps were within 0.1 eV of VASP's. Its effect on the slabs is untested.", "warnings": ["Nothing tests how far the two crystals would react in time, or whether this interface could be grown. Other faces, endings or oxygen contents can give very different values."], "substrate": {"formula": "Ar", "space_group": "Fm-3m", "lattice_lengths_A": [5.176, 5.176, 5.176], "face": "(100)", "cells_in_the_ending": 1, "outer_planes_before_relaxing": "Ar, Ar at 2.6 Å", "hse06_gap_eV": 10.41, "r2scan_rvv10_gap_without_spin_orbit_coupling_eV": 9.53, "spin_orbit_coupling_included": false, "bare_ionisation_energy_eV": 10.9, "bare_electron_affinity_eV": 0.49}, "film": {"formula": "Ba2OTe", "space_group": "P4/nmm", "lattice_lengths_A": [5.042, 5.042, 9.982], "face": "(001)", "cells_in_the_ending": 1, "outer_planes_before_relaxing": "Ba, Te at 0.4 Å, O at 2.4 Å", "on_the_relaxed_bare_face": "each element's outermost atom lies at a depth of 0.0 Å for Ba, 0.3 Å for Te and 2.4 Å for O", "note": "The lattice lengths are the unstrained crystal's, and the bare levels the strained film's.", "hse06_gap_eV": 2.42, "r2scan_rvv10_gap_without_spin_orbit_coupling_eV": 2.1, "spin_orbit_coupling_included": true, "bare_ionisation_energy_eV": 4.48, "bare_electron_affinity_eV": 2.06}, "fit": "1 cell of Ba₂OTe(001) on 2 of Ar(100), with [010] along [001], in 26.8 Å² and 30 atoms; the film is strained by +2.7% and +2.7% in the plane and −0.9% along its normal", "values": {"valence_offset_eV": 6.67, "conduction_offset_eV": -1.33, "work_of_separation_J_per_m2": 0.14, "shortest_distance_across_A": 4.17, "interface_dipole_eV": 0.24, "alignment": "straddling (type I), with the lower conduction edge in Ba₂OTe and the higher valence edge in Ba₂OTe"}, "standard_errors": {}, "definitions": {"valence_offset_eV": "The film's valence edge less the substrate's.", "conduction_offset_eV": "The film's conduction edge less the substrate's.", "work_of_separation_J_per_m2": "The energy to part the interface into two relaxed slabs, with the film still strained.", "shortest_distance_across_A": "The shortest distance between an atom of the substrate and one of the film.", "interface_dipole_eV": "How far joining raises the film's levels against the substrate's, from where a common vacuum level puts them."}, "search": ["the learned potential PET-MAD, with D3's dispersion, relaxed 32 placings, and has a work of separation of 0.04 J/m² for this one", "Ba₂OTe ends, before relaxing and in one cell of its face, in Ba, Te at 0.4 Å, O at 2.4 Å"], "other_endings": [], "bonding": "shortest distance across 4.17 Å (Ba–Ar, the film's atom first); contacts within 1.17 times their covalent radii and 0.7 Å of both atoms' shortest: none", "structure": {"cell_A": [[3.66, 3.66, 0.0], [-3.66, 3.66, 0.0], [0.0, 0.0, 50.4]], "symbols": "Ar Ar Ar Ar Ar Ar Ar Ar Ar Ar Ar Ar Ar Ar Ba Te O Ba Ba O Te Ba Ba Te O Ba Ba O Te Ba", "substrate_atoms": 14, "positions_from_the_learned_potential_A": [[3.6, 3.65, 7.36], [1.8, 1.82, 10.1], [0.0, 0.0, 12.83], [1.83, 1.83, 15.42], [0.0, 0.0, 18.01], [-1.75, 5.48, 20.7], [-3.52, 3.66, 23.37], [-0.06, 3.65, 7.36], [1.8, 5.48, 10.1], [0.0, 3.66, 12.83], [1.83, 5.49, 15.42], [0.0, 3.66, 18.01], [-1.75, 1.82, 20.74], [0.12, 3.66, 23.38], [-1.69, 5.49, 43.04], [-1.69, 1.82, 42.72], [-1.69, 5.49, 40.67], [-3.53, 3.65, 39.8], [0.13, 3.65, 39.81], [-1.7, 1.82, 38.95], [-1.7, 5.48, 36.87], [-1.7, 1.82, 36.53], [-1.7, 5.48, 33.21], [-1.69, 1.82, 32.87], [-1.7, 5.48, 30.78], [-3.53, 3.67, 29.92], [0.13, 3.67, 29.92], [-1.7, 1.83, 29.05], [-1.71, 5.49, 27.03], [-1.71, 1.84, 26.68]], "relaxed_positions_A": [[3.6, 3.65, 7.36], [1.8, 1.82, 10.1], [0.0, 0.0, 12.83], [1.83, 1.83, 15.42], [0.0, 0.0, 18.01], [-1.75, 5.48, 20.7], [-3.54, 3.66, 23.39], [-0.06, 3.65, 7.36], [1.8, 5.48, 10.1], [0.0, 3.66, 12.83], [1.83, 5.49, 15.42], [0.0, 3.66, 18.01], [-1.75, 1.82, 20.71], [0.12, 3.66, 23.39], [-1.7, 5.49, 43.03], [-1.69, 1.83, 42.71], [-1.69, 5.49, 40.66], [-3.54, 3.65, 39.79], [0.12, 3.65, 39.8], [-1.7, 1.83, 38.94], [-1.7, 5.49, 36.86], [-1.7, 1.83, 36.52], [-1.7, 5.49, 33.2], [-1.7, 1.83, 32.86], [-1.7, 5.49, 30.78], [-3.53, 3.67, 29.91], [0.13, 3.66, 29.91], [-1.71, 1.83, 29.02], [-1.71, 5.49, 26.99], [-1.71, 1.84, 26.67]], "largest_force_eV_per_A": 0.018}, "run_times": ["structure search with the learned potential PET-MAD and D3 (30 atoms): 70 s on 16 vCPUs (AMD EPYC).", "r²SCAN+rVV10 potentials and edges of a bulk crystal in our DFT code, 2 runs (1 to 8 atoms): 6 to 9 s each on 16 vCPUs (AMD EPYC, Intel Xeon).", "HSE06 band edges of a bulk crystal in our DFT code, 2 runs (1 to 8 atoms): 5 to 8 s each on 16 vCPUs (AMD EPYC).", "r²SCAN+rVV10 relaxation of a slab in our DFT code, 3 runs (14 to 30 atoms): 27 to 79 s each on 16 vCPUs (Intel Xeon).", "r²SCAN+rVV10 single point of a slab in our DFT code, 3 runs (14 to 30 atoms): 10 to 32 s each on 16 vCPUs (Intel Xeon)."]}